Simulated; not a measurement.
{"formula": "Zr2Mn2C3", "space_group": "C2/m", "property": "altermagnetism and spin splitting", "method": {"name": "r²SCAN", "program": "dft", "known_error": "Its classing of a given order agreed with a second analysis for all 137 antiferromagnets in our tests, so it is as sure as the calculated order and structure."}, "notes": ["These values belong to the calculated collinear order, which may well not be the real one, and another order would have others.", "In the calculated order, spins are opposed in half of the Mn–Mn pairs at 2.80 Å and in all at 3.20 Å. The real crystal's pattern can be another.", "The remaining notes are on the crystal's structure and ground state.", "r²SCAN can give a metal moments that are too large, or that the real one lacks, and can choose the wrong order."], "caution": "The crystal's structure or ground state is in some doubt; see the notes after the results.", "structure": {"cell": {"a": 10.776, "b": 3.199, "c": 5.244, "beta": 108.25}, "sites": [["Zr", "4i", 0.3863, 0, 0.157], ["Mn", "4i", 0.1484, 0, 0.3417], ["C", "2a", 0, 0, 0], ["C", "4i", 0.2462, 0, 0.7353]], "relaxed_in": "r²SCAN", "starting_structure": "a guess, made by putting other elements into a known structure and scaling its cell"}, "values": {"is_altermagnet": false, "largest_spin_moment_within_a_sphere_μB": 2.53}, "ground_state": {"method": "r²SCAN", "program": "dft", "energy_above_hull_meV_per_atom": 64, "magnetic_order": "antiferromagnetic"}, "notes_on_the_results": {"notes": ["It isn't an altermagnet, since a translation takes one spin's atoms to the other's, which makes the two spins' bands the same at every k-point. None of the orders that were searched is one.", "The remaining notes are on the crystal's structure and ground state.", "In its magnetic order, a distortion strains the crystal by up to 0.6% and shifts atoms by up to 0.05 Å, which is averaged out in the structure that is given."]}}